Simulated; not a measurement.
{"formula": "Sr8Rh3TiO16", "space_group": "I-42m", "property": "orbital make-up of the electronic states", "method": {"name": "r²SCAN, with Löwdin's projections of the states", "program": "our DFT code", "known_error": "In our tests on 61 crystals, our DFT code and VASP agreed within 0.05 eV on a centre and 1 point on a share nine times in ten, but another choice of orbitals often changes a share by 10 to 60% of itself, and typically moves a centre by 0.1 eV, or by 0.3 for an early metal's d and 0.7 for a metal's p."}, "notes": ["Our DFT code projects the states on free atoms' orbitals, made orthogonal by Löwdin's method, and our own script averages over energy, so counts and shares are approximate.", "A shell's centre is the mean energy of the middle 80% of its filled states, over all its element's atoms, and its marks are the means around their 10% and 90% points. Its count includes its share of the bonds, so a formally empty shell has one too.", "What a shell has below the lowest energy that is counted, as in the 2s bands of N, O and F, is left out, so its count can be short.", "Energies are from the Fermi level, and states are counted down to −12 eV. A shell may have gaps between its marks, so its centre is a mean and needn't be a level. Weight in a distant band can pull a mark far out, and the centre too.", "Densities of states are of both spins, and are converged to about 5%, except beside narrow peaks and in dips. Those at the Fermi level are averaged over about 0.1 eV, so beside a steep edge they take in its tail.", "The rest of the states lies in shells that aren't named, such as most elements' outer s, or in no orbital, as between the atoms. Most metals' empty p shells aren't projected on, so their neighbours' counts and shares take in part of that weight.", "The empty d shell of Sr is projected on for the shares, and not for the counts.", "The d shell of Sr is wide enough to take in part of the neighbours' states, so its weight at the Fermi level can be too high.", "The remaining notes are on the crystal's structure and ground state.", "Without a U, r²SCAN can turn an insulating oxide or halide with moments into a metal.", "r²SCAN can give a metal moments that are too large, or that the real one lacks, and can choose the wrong order."], "caution": "The crystal's structure or ground state is in some doubt; see the notes after the results.", "values": {"filled_shells": {"Rh 4d": {"electrons_per_atom": 6.9, "centre_eV": -3.6, "lower_mark_eV": -6.4, "upper_mark_eV": -0.4}, "Ti 3d": {"electrons_per_atom": 2.0, "centre_eV": -4.1, "lower_mark_eV": -6.2, "upper_mark_eV": -2.5}, "O 2p": {"electrons_per_atom": 5.1, "centre_eV": -3.0, "lower_mark_eV": -5.6, "upper_mark_eV": -1.2}}, "states_at_the_fermi_level_per_eV_per_atom": 0.32, "mean_states_per_eV_per_atom_in_ranges_from_the_fermi_level": {"−1.5 to 0 eV": 0.43, "−0.3 to 0 eV": 0.31, "0 to 0.3 eV": 0.24, "0 to 1.5 eV": 0.095}, "shares_at_the_fermi_level_percent": {"Rh 4d": 55, "O 2p": 38, "Sr 4d": 4, "the rest": 3}, "states_at_the_fermi_level_per_eV_per_atom_of_its_element": {"Sr 4d": 0.041, "Rh 4d": 1.67, "Ti 3d": 0.04, "O 2p": 0.21}}, "structure": {"cell": {"a": 5.485, "c": 25.431}, "sites": [["Sr", "4e", 0, 0, 0.1761], ["Sr", "4e", 0, 0, 0.3243], ["Sr", "8h", 0, 0.5, 0.072], ["Rh", "2a", 0, 0, 0], ["Rh", "4d", 0, 0.5, 0.25], ["Ti", "2b", 0, 0, 0.5], ["O", "4e", 0, 0, 0.0792], ["O", "4e", 0, 0, 0.4215], ["O", "8h", 0, 0.5, 0.1691], ["O", "8i", 0.2057, 0.2057, 0.25], ["O", "8i", 0.2475, 0.2475, 0.5]], "relaxed_in": "r²SCAN", "starting_structure": "a guess, made by putting other elements into another crystal's structure, and relaxing or resizing it with learned potentials"}, "ground_state": {"method": "r²SCAN", "program": "our DFT code", "energy_above_hull_meV_per_atom": 0, "magnetic_order": "ferromagnetic", "kind_of_order_is_decided_in_this_method": false}, "notes_on_the_results": {"notes": ["Within 1.5 eV of the Fermi level the density of states, per eV and atom and averaged over about 0.1 eV, is highest (0.94) at the lower end of that range. Within 1.5 eV of the Fermi level it is lowest (0.011) at +0.75 eV.", "The remaining notes are on the crystal's structure and ground state.", "The magnetic order is undecided, since the lowest states are too close to rank with confidence.", "A distortion to a lower symmetry strains the crystal by up to 0.3% and shifts atoms by up to 0.02 Å, which is averaged out in the structure that is given.", "The ground state leaves out spin–orbit coupling, which is strong on Rh, and can change or remove the moments, and with them the order and any gap."]}, "run_times": {"this_property": ["Our DFT code, r²SCAN single point with density of states, 2 runs (28 atoms, 7×7×7 k-mesh, 12×12×12 k-mesh for the density of states, spin-polarised): 13 to 14 min each on 16 vCPUs (AMD EPYC).", "Of these, the runs added for the analysis of the shells (methods run: r²SCAN) used 3.6 vCPU-hours.", "Of these, the runs added for the analysis of the Fermi level (methods run: r²SCAN) used 3.6 vCPU-hours.", "A calculation may also rest on runs that weren't added for it."]}}